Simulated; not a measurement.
{"formula": "BaAs2S4", "space_group": "P2_1/c", "property": "orbital make-up of the electronic states", "method": {"name": "r²SCAN+rVV10, with Löwdin's projections of the states", "program": "our DFT code", "known_error": "In our tests on 61 crystals, our DFT code and VASP agreed within 0.05 eV on a centre and 1 point on a share nine times in ten, but another choice of orbitals often changes a share by 10 to 60% of itself, and typically moves a centre by 0.1 eV, or by 0.3 for an early metal's d and 0.7 for a metal's p."}, "notes": ["Our DFT code projects the states on free atoms' orbitals, made orthogonal by Löwdin's method, and our own script averages over energy, so counts and shares are approximate.", "A shell's centre is the mean energy of the middle 80% of its filled states, over all its element's atoms, and its marks are the means around their 10% and 90% points. Its count includes its share of the bonds, so a formally empty shell has one too.", "Energies are from the valence-band top, and states are counted down to −17 eV. A shell may have gaps between its marks, so its centre is a mean and needn't be a level. Weight in a distant band can pull a mark far out, and the centre too.", "The shares of the highest filled and the lowest empty state are means over any states that are degenerate with them. Those within 0.3 eV can differ, since a flatter band nearby can outweigh that state.", "The rest of the states lies in shells that aren't named, such as most elements' outer s, or in no orbital, as between the atoms. Most metals' empty p shells aren't projected on, so their neighbours' counts and shares take in part of that weight.", "The empty d shell of Ba is projected on for the shares, and not for the counts.", "The d shell of Ba is wide enough to take in part of the neighbours' states, so its weight in the filled states can be too high.", "These states are calculated without spin–orbit coupling, which would split Ba 5p.", "The remaining notes are on the crystal's structure and ground state.", "The gap in r²SCAN+rVV10 is typically 20 to 30% too narrow, by our tests."], "caution": "The crystal's structure or ground state is in some doubt; see the notes after the results.", "structure": {"cell": {"a": 8.817, "b": 8.119, "c": 19.849, "beta": 101.96}, "sites": [["Ba", "4e", 0.0279, 0.055, 0.2989], ["Ba", "4e", 0.4717, 0.5381, 0.1815], ["As", "4e", 0.0315, 0.7028, 0.9772], ["As", "4e", 0.2062, 0.5293, 0.6283], ["As", "4e", 0.3497, 0.1546, 0.4945], ["As", "4e", 0.3682, 0.0057, 0.8801], ["S", "4e", 0.0335, 0.155, 0.1462], ["S", "4e", 0.1253, 0.5021, 0.0734], ["S", "4e", 0.1439, 0.1658, 0.9663], ["S", "4e", 0.2459, 0.677, 0.7274], ["S", "4e", 0.2781, 0.1526, 0.7842], ["S", "4e", 0.2971, 0.5492, 0.9179], ["S", "4e", 0.4284, 0.1359, 0.1523], ["S", "4e", 0.4733, 0.6905, 0.5522]], "relaxed_in": "r²SCAN+rVV10", "starting_structure": "a guess, made by putting other elements into another crystal's structure, and relaxing or resizing it with learned potentials"}, "values": {"filled_shells": {"Ba 5p": {"electrons_per_atom": 6.0, "centre_eV": -12.35, "lower_mark_eV": -13.1, "upper_mark_eV": -11.7}, "As 4s": {"electrons_per_atom": 1.8, "centre_eV": -10.26, "lower_mark_eV": -15.1, "upper_mark_eV": -1.9}, "As 4p": {"electrons_per_atom": 2.7, "centre_eV": null, "lower_mark_eV": null, "upper_mark_eV": -1.5}, "S 3p": {"electrons_per_atom": 4.7, "centre_eV": -2.5, "lower_mark_eV": -6.1, "upper_mark_eV": -0.8}}, "shares_within_0.3_eV_of_the_valence_band_top_percent": {"S 3p": 74, "As 4p": 11, "As 4s": 10, "Ba 5d": 2, "the rest": 3}, "shares_within_0.3_eV_of_the_conduction_band_bottom_percent": {"As 4p": 45, "S 3p": 27, "Ba 5d": 9, "As 4s": 6, "the rest": 13}, "shares_of_the_highest_filled_state_percent": {"S 3p": 75, "As 4p": 10, "As 4s": 10, "Ba 5d": 3, "the rest": 2}, "shares_of_the_lowest_empty_state_percent": {"As 4p": 44, "S 3p": 23, "Ba 5d": 10, "As 4s": 7, "the rest": 16}}, "ground_state": {"method": "r²SCAN+rVV10", "program": "our DFT code", "energy_above_hull_meV_per_atom": 0, "magnetic_order": "none"}, "notes_on_the_results": {"notes": ["Part of As 4p lies far down, among the s bands, which pull its lower mark down to −12.5 eV, and can pull its centre too, which comes out at −4.71 eV, so neither is given as a value.", "The highest energy at which Ba 5p holds most of the states is −11.52 eV, and the next band begins 1.00 eV above that.", "The remaining notes are on the crystal's structure and ground state.", "Learned potentials relaxed some other structures of this formula and put them higher, and DFT didn't calculate them, so one may still be lower."]}, "run_times": {"this_property": ["Our DFT code, r²SCAN+rVV10 single point with density of states, 2 runs (56 atoms, 3×3×3 k-mesh, 147-point k-mesh for the density of states): 5.5 to 6.2 min each on 16 vCPUs (AMD EPYC).", "Of these, the runs added for the analysis of the shells (methods run: r²SCAN+rVV10) used 87 vCPU-minutes.", "Of these, the runs added for the analysis of the band edges (methods run: r²SCAN+rVV10) used 98 vCPU-minutes.", "A calculation may also rest on runs that weren't added for it."]}}